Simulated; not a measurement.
{"material": "P4/nmm PrOI(001) on P-3m1 BaMg₂Bi₂(0001)", "family": "junctions of semiconductors and insulators", "design": {"substrate": "BaMg2Bi2", "film": "PrOI", "fit": 1}, "method": "One abrupt interface between two stoichiometric slabs in vacuum, at 0 K, with the film strained to the substrate. Indices are on the axes of each space group's standard setting. Each crystal was relaxed beforehand in r²SCAN+rVV10 in VASP. The learned potential PET-MAD ranked its faces and endings, and with D3 chose the arrangement, and but for magnetic metals and some other magnets set the film's thinning and inner displacements and each slab's far face, which DFT holds as they are. r²SCAN+rVV10 in our DFT code (PAW, 480 eV, dipole correction) relaxed up to 6 Å on each side of the interface, and the same atoms of each slab alone, for up to three pairs of endings. The values are those of the pair with the highest work of separation less the cost of its two cuts, which is the potential's less what the bare slabs gain in DFT. Band edges are those of the unstrained bulk crystals in HSE06, plus any spin–orbit shift, lined up by the atoms' potentials in each slab's middle, and followed to the interface along any field there. The spin–orbit shifts of BaMg₂Bi₂ are HSE06's own, on that build. They're how far the whole zone's edges move, against the mean potential, when the coupling is turned on. The spin–orbit shifts of PrOI are from r²SCAN in VASP.", "check_against_measurements": {"summary": "The valence offsets were compared with published measurements on 103 pairs, whatever face was measured, and the conduction offsets on 40, many of them derived from measured gaps. They were 0.91 and 0.93 eV off (root mean square). Half of the valence offsets were within 0.38 eV, but 19 missed by over 1 eV, and the worst by 3.9 eV. Sorted afterwards, those with a face that is said to be made neutral by a partly filled plane, or with a warning of a field, did no better than predicting no change, and those with a gap of over 6 eV were about 1.2 eV off. The work and the dipole are unchecked. About a fifth of the library was added after this comparison: most of its magnets, ordered alloys and semimetals, every crystal of over 24 atoms, and those with Pr, Nd or a noble gas.", "properties": {"valence offset": {"bar": "missed, with a mean error in a change of 0.92 eV, against a bar of 0.35 and 1.76 for predicting no change", "least_change_taken_as_resolved": "0.95 eV"}, "conduction offset": {"bar": "missed, with a mean error in a change of 0.70 eV, against a bar of 0.35 and 1.42 for predicting no change", "least_change_taken_as_resolved": "0.95 eV"}}}, "warnings": ["The 4f electrons of Pr are held in the core, as for a trivalent atom, by pslibrary's PAW files with an added f projector that was set by agreement with VASP.", "In real PrOI, 4f levels can lie inside this gap, which may then be narrower by over 1 eV, with a higher valence edge, and neither code has them.", "Nothing tests how far the two crystals would react in time, or whether this interface could be grown. Other faces, endings or oxygen contents can give very different values."], "caution": "Some of these results are doubtful; see the notes after them.", "substrate": {"formula": "BaMg2Bi2", "space_group": "P-3m1", "lattice_lengths_A": [4.86, 4.86, 8.248], "face": "(0001)", "cells_in_the_ending": 1, "outer_planes_before_relaxing": "Mg, Bi at 0.9 Å", "on_the_relaxed_bare_face": "each element's outermost atom lies at a depth of 0.0 Å for Mg, 0.6 Å for Bi and 2.9 Å for Ba", "hse06_gap_eV": 0.49, "r2scan_rvv10_gap_without_spin_orbit_coupling_eV": 1.05, "spin_orbit_coupling_included": true, "bare_ionisation_energy_eV": 3.5, "bare_electron_affinity_eV": 3.02}, "film": {"formula": "PrOI", "space_group": "P4/nmm", "lattice_lengths_A": [4.105, 4.105, 9.232], "face": "(001)", "cells_in_the_ending": 1, "outer_planes_before_relaxing": "I, Pr at 1.9 Å", "on_the_relaxed_bare_face": "each element's outermost atom lies at a depth of 0.0 Å for I, 1.9 Å for Pr and 3.0 Å for O", "note": "The lattice lengths are the unstrained crystal's, and the bare levels the strained film's.", "hse06_gap_eV": 4.32, "r2scan_rvv10_gap_without_spin_orbit_coupling_eV": 4.03, "spin_orbit_coupling_included": true, "bare_ionisation_energy_eV": 6.78, "bare_electron_affinity_eV": 2.47}, "fit": "6 cells of PrOI(001) on 5 of BaMg₂Bi₂(0001), with [010] along [1-100], in 102.3 Å² and 147 atoms; the film is strained by +2.5% and −1.3% in the plane and +0.8% along its normal", "values": {"valence_offset_eV": -3.76, "conduction_offset_eV": 0.07, "work_of_separation_J_per_m2": 0.26, "shortest_distance_across_A": 3.17, "interface_dipole_eV": -0.48, "alignment": "between types I and II, as the two conduction edges are nearly level"}, "standard_errors": {}, "definitions": {"valence_offset_eV": "The film's valence edge less the substrate's.", "conduction_offset_eV": "The film's conduction edge less the substrate's.", "work_of_separation_J_per_m2": "The energy to part the interface into two relaxed slabs, with the film still strained.", "shortest_distance_across_A": "The shortest distance between an atom of the substrate and one of the film.", "interface_dipole_eV": "How far joining raises the film's levels against the substrate's, from where a common vacuum level puts them."}, "search": ["the learned potential PET-MAD, with D3's dispersion, relaxed 32 placings, and has a work of separation of 0.37 J/m² for this one", "BaMg₂Bi₂ ends, before relaxing and in one cell of its face, in Mg, Bi at 0.9 Å", "PrOI ends, before relaxing and in one cell of its face, in I, Pr at 1.9 Å", "the potential has no spin, and was given La in place of Pr"], "other_endings": [], "bonding": "shortest distance across 3.17 Å (I–Mg, the film's atom first); contacts within 1.17 times their covalent radii and 0.7 Å of both atoms' shortest: I–Mg 2.0 per nm² at 3.17–3.26 Å", "structure": {"cell_A": [[0.0, 8.419, 0.0], [-12.151, -4.209, 0.0], [0.0, 0.0, 56.0]], "symbols": "Mg Bi Ba Bi Mg Mg Bi Ba Bi Mg Mg Bi Ba Bi Mg Mg Bi Ba Bi Mg Mg Bi Ba Bi Mg Mg Bi Ba Bi Mg Mg Bi Ba Bi Mg Mg Bi Ba Bi Mg Mg Bi Ba Bi Mg Mg Bi Ba Bi Mg Mg Bi Ba Bi Mg Mg Bi Ba Bi Mg Mg Bi Ba Bi Mg Mg Bi Ba Bi Mg Mg Bi Ba Bi Mg I Pr O O Pr I I Pr O O Pr I I Pr O O Pr I I Pr O O Pr I I Pr O O Pr I I Pr O O Pr I I Pr O O Pr I I Pr O O Pr I I Pr O O Pr I I Pr O O Pr I I Pr O O Pr I I Pr O O Pr I", "substrate_atoms": 75, "positions_from_the_learned_potential_A": [[-7.29, 1.41, 7.51], [-9.72, 2.81, 8.06], [-9.72, 0.0, 10.36], [-7.29, 1.4, 12.57], [-9.72, 2.81, 13.5], [-7.29, 1.4, 15.51], [-9.72, 2.81, 16.45], [-9.72, -0.0, 18.63], [-7.29, 1.4, 20.82], [-9.72, 2.81, 21.75], [-7.29, 1.4, 23.76], [-9.72, 2.81, 24.69], [-9.72, -0.0, 26.95], [-7.29, 1.41, 29.09], [-9.77, 2.8, 29.83], [-2.43, 1.41, 7.51], [-4.86, 2.81, 8.06], [-4.86, 0.0, 10.36], [-2.43, 1.4, 12.57], [-4.86, 2.81, 13.5], [-2.43, 1.4, 15.51], [-4.86, 2.81, 16.45], [-4.86, -0.0, 18.63], [-2.43, 1.4, 20.82], [-4.86, 2.81, 21.75], [-2.43, 1.4, 23.76], [-4.86, 2.81, 24.69], [-4.86, -0.0, 26.95], [-2.4, 1.4, 29.07], [-4.82, 2.81, 29.84], [-4.86, 5.61, 7.51], [-7.29, -1.4, 8.06], [-7.29, 4.21, 10.36], [-4.86, 5.61, 12.57], [-7.29, -1.4, 13.5], [-4.86, 5.61, 15.51], [-7.29, -1.4, 16.45], [-7.29, 4.21, 18.63], [-4.86, 5.61, 20.82], [-7.29, -1.4, 21.75], [-4.86, 5.61, 23.76], [-7.29, -1.4, 24.69], [-7.29, 4.21, 26.94], [-4.88, 5.6, 29.09], [-7.3, -1.4, 29.85], [-9.72, -2.8, 7.51], [-0.0, 2.81, 8.06], [-12.15, -4.21, 10.36], [-9.72, -2.81, 12.57], [0.0, 2.81, 13.5], [-9.72, -2.81, 15.51], [0.0, 2.81, 16.45], [0.0, 0.0, 18.63], [-9.72, -2.81, 20.82], [0.0, 2.81, 21.75], [-9.72, -2.81, 23.76], [0.0, 2.81, 24.69], [-12.15, 4.21, 26.94], [-9.71, -2.82, 29.09], [-12.12, -1.4, 29.85], [-0.0, 5.61, 7.51], [-2.43, 7.02, 8.06], [-2.43, 4.21, 10.36], [0.0, 5.61, 12.57], [-2.43, 7.02, 13.5], [0.0, 5.61, 15.51], [-2.43, 7.02, 16.45], [-2.43, 4.21, 18.63], [0.0, 5.61, 20.82], [-2.43, 7.02, 21.75], [0.0, 5.61, 23.76], [-2.43, 7.02, 24.69], [-2.44, 4.21, 26.94], [-0.04, 5.61, 29.07], [-2.47, 7.02, 29.85], [-5.31, 5.29, 48.49], [-3.29, -1.03, 46.56], [-3.29, 5.29, 45.38], [-5.31, -1.03, 45.35], [-5.31, 5.29, 44.16], [-3.29, -1.02, 42.29], [-5.32, 5.29, 39.05], [-3.29, -1.02, 37.18], [-3.29, 5.29, 35.97], [-5.31, -1.02, 35.92], [-5.32, 5.28, 34.78], [-3.22, -1.04, 32.8], [-5.31, 1.08, 48.49], [-3.29, 3.18, 46.56], [-3.29, 1.08, 45.38], [-5.31, 3.18, 45.35], [-5.31, 1.08, 44.16], [-3.29, 3.19, 42.29], [-5.32, 1.08, 39.05], [-3.29, 3.19, 37.18], [-3.29, 1.08, 35.96], [-5.31, 3.18, 35.95], [-5.32, 1.09, 34.78], [-3.36, 3.19, 32.81], [-9.36, -3.13, 48.49], [-7.34, -1.03, 46.56], [-7.34, 5.29, 45.38], [-9.36, -1.03, 45.35], [-9.37, -3.13, 44.16], [-7.34, -1.02, 42.29], [-9.37, -3.13, 39.05], [-7.34, -1.02, 37.18], [-7.34, 5.29, 35.98], [-9.37, -1.02, 35.92], [-9.37, -3.14, 34.78], [-7.34, -1.04, 32.83], [-9.36, 1.08, 48.49], [-7.34, 3.18, 46.56], [-7.34, 1.08, 45.38], [-9.36, 3.18, 45.35], [-9.37, 1.08, 44.16], [-7.34, 3.19, 42.29], [-9.37, 1.08, 39.05], [-7.34, 3.19, 37.18], [-7.34, 1.08, 35.97], [-9.37, 3.18, 35.95], [-9.37, 1.1, 34.78], [-7.34, 3.22, 32.87], [-1.26, 1.08, 48.49], [-11.39, -1.03, 46.56], [-11.39, -3.13, 45.38], [-1.26, 3.18, 45.35], [-1.26, 1.08, 44.16], [-11.39, -1.02, 42.29], [-1.26, 1.08, 39.05], [-11.39, -1.02, 37.18], [-11.39, -3.13, 35.97], [-1.26, 3.19, 35.93], [-1.27, 1.08, 34.78], [-11.45, -1.05, 32.81], [-1.26, 5.29, 48.49], [-11.39, 3.18, 46.56], [-11.39, 1.08, 45.38], [-1.26, 7.39, 45.35], [-1.26, 5.29, 44.16], [-11.39, 3.19, 42.29], [-1.26, 5.29, 39.05], [-11.39, 3.19, 37.18], [-11.39, 1.08, 35.96], [-1.26, 7.4, 35.93], [-1.27, 5.29, 34.78], [-11.32, 3.19, 32.82]], "relaxed_positions_A": [[-7.29, 1.41, 7.51], [-9.72, 2.81, 8.06], [-9.72, 0.0, 10.36], [-7.29, 1.4, 12.57], [-9.72, 2.81, 13.5], [-7.29, 1.4, 15.51], [-9.72, 2.81, 16.45], [-9.72, 0.0, 18.63], [-7.29, 1.4, 20.82], [-9.72, 2.81, 21.75], [-7.29, 1.4, 23.76], [-9.72, 2.81, 24.69], [-9.73, -0.02, 26.87], [-7.29, 1.39, 29.14], [-9.73, 2.79, 29.73], [-2.43, 1.41, 7.51], [-4.86, 2.81, 8.06], [-4.86, 0.0, 10.36], [-2.43, 1.4, 12.57], [-4.86, 2.81, 13.5], [-2.43, 1.4, 15.51], [-4.86, 2.81, 16.45], [-4.86, 0.0, 18.63], [-2.43, 1.4, 20.82], [-4.86, 2.81, 21.75], [-2.43, 1.4, 23.76], [-4.86, 2.81, 24.69], [-4.86, -0.02, 26.87], [-2.4, 1.39, 29.16], [-4.84, 2.79, 29.74], [-4.86, 5.61, 7.51], [-7.29, -1.4, 8.06], [-7.29, 4.21, 10.36], [-4.86, 5.61, 12.57], [-7.29, -1.4, 13.5], [-4.86, 5.61, 15.51], [-7.29, -1.4, 16.45], [-7.29, 4.21, 18.63], [-4.86, 5.61, 20.82], [-7.29, -1.4, 21.75], [-4.86, 5.61, 23.76], [-7.29, -1.4, 24.69], [-7.29, 4.21, 26.86], [-4.88, 5.59, 29.18], [-7.29, -1.41, 29.79], [-9.72, -2.8, 7.51], [-0.0, 2.81, 8.06], [-12.15, -4.21, 10.36], [-9.72, -2.81, 12.57], [0.0, 2.81, 13.5], [-9.72, -2.81, 15.51], [0.0, 2.81, 16.45], [0.0, 0.0, 18.63], [-9.72, -2.81, 20.82], [0.0, 2.81, 21.75], [-9.72, -2.81, 23.76], [0.0, 2.81, 24.69], [-12.15, 4.2, 26.87], [-9.71, -2.83, 29.19], [-12.13, -1.41, 29.79], [-0.0, 5.61, 7.51], [-2.43, 7.02, 8.06], [-2.43, 4.21, 10.36], [0.0, 5.61, 12.57], [-2.43, 7.02, 13.5], [0.0, 5.61, 15.51], [-2.43, 7.02, 16.45], [-2.43, 4.21, 18.63], [0.0, 5.61, 20.82], [-2.43, 7.02, 21.75], [0.0, 5.61, 23.76], [-2.43, 7.02, 24.69], [-2.43, 4.2, 26.87], [-0.03, 5.6, 29.15], [-2.45, 7.0, 29.78], [-5.31, 5.32, 48.45], [-3.29, -1.0, 46.53], [-3.29, 5.32, 45.34], [-5.31, -1.0, 45.32], [-5.31, 5.32, 44.12], [-3.29, -0.99, 42.25], [-5.31, 5.32, 39.01], [-3.29, -0.99, 37.14], [-3.29, 5.32, 36.0], [-5.31, -0.99, 35.94], [-5.32, 5.31, 34.8], [-3.27, -1.0, 32.93], [-5.31, 1.11, 48.45], [-3.29, 3.21, 46.53], [-3.29, 1.11, 45.34], [-5.31, 3.21, 45.32], [-5.31, 1.11, 44.12], [-3.29, 3.22, 42.25], [-5.31, 1.11, 39.01], [-3.29, 3.22, 37.14], [-3.29, 1.11, 36.0], [-5.31, 3.21, 35.97], [-5.31, 1.12, 34.8], [-3.31, 3.23, 32.95], [-9.36, -3.1, 48.45], [-7.34, -1.0, 46.53], [-7.34, 5.32, 45.34], [-9.36, -1.0, 45.32], [-9.37, -3.1, 44.12], [-7.34, -0.99, 42.25], [-9.37, -3.1, 39.01], [-7.34, -0.99, 37.14], [-7.34, 5.32, 36.01], [-9.37, -0.99, 35.94], [-9.36, -3.11, 34.8], [-7.34, -1.0, 32.94], [-9.36, 1.11, 48.45], [-7.34, 3.21, 46.53], [-7.34, 1.11, 45.34], [-9.36, 3.21, 45.32], [-9.37, 1.11, 44.12], [-7.34, 3.22, 42.25], [-9.37, 1.11, 39.01], [-7.34, 3.22, 37.14], [-7.34, 1.11, 35.99], [-9.37, 3.21, 35.97], [-9.37, 1.12, 34.81], [-7.34, 3.24, 32.97], [-1.26, 1.11, 48.45], [-11.39, -1.0, 46.53], [-11.39, -3.1, 45.34], [-1.26, 3.21, 45.32], [-1.26, 1.11, 44.12], [-11.39, -0.99, 42.25], [-1.26, 1.11, 39.01], [-11.39, -0.99, 37.14], [-11.39, -3.1, 36.0], [-1.26, 3.22, 35.95], [-1.26, 1.11, 34.8], [-11.41, -1.0, 32.93], [-1.26, 5.32, 48.45], [-11.39, 3.21, 46.53], [-11.39, 1.11, 45.34], [-1.26, 7.42, 45.32], [-1.26, 5.32, 44.12], [-11.39, 3.22, 42.25], [-1.26, 5.32, 39.01], [-11.39, 3.22, 37.14], [-11.39, 1.11, 35.99], [-1.27, 7.43, 35.96], [-1.27, 5.32, 34.8], [-11.37, 3.23, 32.95]], "largest_force_eV_per_A": 0.074}, "notes_on_the_results": {"warnings": ["The comparison with measurements had no search of the whole zone, and took every spin–orbit shift from r²SCAN, so it doesn't test how the edges of BaMg₂Bi₂ are found here."]}, "run_times": ["structure search with the learned potential PET-MAD and D3 (147 atoms): 131 s on 16 vCPUs (Intel Xeon).", "r²SCAN+rVV10 potentials and edges of a bulk crystal in our DFT code, 2 runs (5 to 6 atoms): 4 to 8 s each on 16 vCPUs (AMD EPYC, Intel Xeon).", "HSE06 band edges of a bulk crystal in our DFT code (5 atoms): 9 s on 16 vCPUs (AMD EPYC).", "HSE06 band edges of a bulk crystal in our DFT code (6 atoms): 26 s on 16 vCPUs (AMD EPYC).", "r²SCAN+rVV10 relaxation of a slab in our DFT code, 3 runs (72 to 147 atoms): 66 to 1,224 s each on 16 vCPUs (AMD EPYC, Intel Xeon).", "r²SCAN+rVV10 single point of a slab in our DFT code, 3 runs (72 to 147 atoms): 45 to 563 s each on 16 vCPUs (AMD EPYC, Intel Xeon).", "HSE06 band edges of BaMg₂Bi₂, at listed points and over the zone, in our DFT code (5 atoms): 14 s on 16 vCPUs (Intel Xeon).", "HSE06 band edges of BaMg₂Bi₂ over the zone, without and with spin–orbit coupling, each started from r²SCAN, in our DFT code (5 atoms): 392 s on 16 vCPUs (Intel Xeon).", "HSE06 band edges of PrOI, at listed points and over the zone, in our DFT code (6 atoms): 24 s on 16 vCPUs (AMD EPYC)."]}